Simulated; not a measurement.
{"subject": "Segregation of B to the Σ3 (110) twist boundary of W (bcc)", "series": ["Guests at the Σ3 (110) twist boundary of W (bcc), in which the guest changes", "B at the grain boundaries of W (bcc), in which the boundary changes", "B at the Σ3 (110) twist boundary of bcc metals, in which the host changes"], "method": "Plane-wave PAW r²SCAN, at a cutoff of 330 eV, with no spin–orbit coupling, zero-point energy or entropy. The periodic cell has 156 sites and one guest for every 0.85 nm² of the boundary, 9.5 Å from its images. Its size is fixed, and its second boundary, whose atoms are held, is 15.9 Å away. The learned potential PET-MAD proposed forms at the boundary from 64 starts. r²SCAN relaxed 7 of those forms, mostly the likeliest to be lowest. The perfect crystal, in a cell of 128 sites, was searched likewise. The starts had the guest both on sites and in holes, and an atom that it replaces goes to the perfect crystal. The boundary has more symmetry than the whole cell, so some of the forms that were relaxed may be near copies. Only the lowest of any that match is listed. A guest beside a vacancy wasn't tried, and a large one may lie lower there. Relaxations ran to 0.015 eV/Å, looser than the program's default, on 4 k-points with a Gaussian smearing of 0.25 eV. Each energy is a single point on 25 k-points, at a smearing of 0.15 eV, with a search for lower electronic states, extrapolated to no smearing. In those the program solves a few k-points and interpolates to the rest, which isn't its default, and the search's trials take a coarser mesh. The other cells' meshes are about as dense. The other methods are such single points on r²SCAN's lowest structures, scaled to their own volume of W: PBEsol (330 eV, lengths × 0.9952) and RPBE (330 eV, lengths × 1.0091). Neighbours are an element's atoms up to 1.25 times as far as its nearest. A segregation energy is a form's energy less that of the guest's lowest form in the perfect crystal, so a negative one means that the boundary binds it. Whether the guest would dissolve or precipitate isn't tested.", "known_errors": "In our tests on 14 cases in metals, twice the area moved the lowest segregation energy by 0.04 eV on average (6% of the mean size, and at most 0.20 eV), and the change in the work of separation by 0.05 eV on average (5% of the mean size, and at most 0.39 eV). Harder searches on other potentials found a form over 0.05 eV lower, in the bulk or at the boundary, in none of 40 random cases, and on the faces in 1 of 40.", "lab_check": "This sort missed its lab check, of segregation energies in metals. Differences between guests' enthalpies in one metal were off by 0.43 eV, or 139% of their measured size. The median of three of our higher-energy boundaries stood for a polycrystal. Ours is the lowest site's energy at 0 K, while a measurement is made hot, and averages over many sites.", "clean_boundary": {"method": "r²SCAN", "crystal": "bcc", "sigma": 3, "disorientation_deg": 60.0, "energy_J_m2": 0.885, "excess_volume_A": 0.08, "work_of_separation_J_m2": 6.17, "roomiest_hole_radius_A": 1.96, "roomiest_hole_radius_in_the_bulk_A": 1.77, "repeat_in_coincidence_cells": 1, "found_by": "A search of 3,055 trials on interatomic potentials, ranked by the learned PET-MAD, varied the grains' slide, the boundary's number of atoms and its repeat, at the crystal's composition. r²SCAN relaxed the lowest candidates, and this is the lowest of those that ended soundly, or the simplest that ties with it."}, "in_the_perfect_crystal": [{"form": "interstitial", "r²SCAN": {"nearest_site_of_the_clean_cell_A": 1.58, "guest_to_neighbours_A": {"W": [1.97, 1.97, 2.21, 2.21, 2.21, 2.21]}, "guest_Voronoi_volume_A3": 9.6, "largest_move_of_the_host_A": 0.38, "guest_Bader_charge_e": -1.28}}, {"form": "in place of W", "r²SCAN": {"site_without_the_guest": {"neighbours": "14 W at a mean 2.92 Å", "Voronoi_volume_A3": 15.9}, "guest_off_that_site_A": 0.76, "guest_to_neighbours_A": {"W": [2.35, 2.35, 2.36, 2.36, 2.44]}, "guest_Voronoi_volume_A3": 14.9, "largest_move_of_the_host_A": 0.03, "guest_Bader_charge_e": -0.77, "above_the_lowest_eV": 0.6}}], "at_the_boundary": [{"form": "interstitial, on the plane", "r²SCAN": {"nearest_site_of_the_clean_cell_A": 1.89, "guest_to_neighbours_A": {"W": [2.08, 2.08, 2.08, 2.08, 2.25, 2.25]}, "guest_Voronoi_volume_A3": 9.8, "largest_move_of_the_host_A": 0.19, "guest_Bader_charge_e": -1.29, "segregation_energy_eV": -1.66}}, {"form": "interstitial, 1.1 Å from the plane", "r²SCAN": {"nearest_site_of_the_clean_cell_A": 1.58, "guest_to_neighbours_A": {"W": [2.01, 2.02, 2.19, 2.19, 2.22, 2.23]}, "guest_Voronoi_volume_A3": 9.9, "largest_move_of_the_host_A": 0.45, "guest_Bader_charge_e": -1.3, "segregation_energy_eV": -1.04}}, {"form": "interstitial, 1.2 Å from the plane", "r²SCAN": {"nearest_site_of_the_clean_cell_A": 1.58, "guest_to_neighbours_A": {"W": [2.01, 2.01, 2.19, 2.2, 2.22, 2.23]}, "guest_Voronoi_volume_A3": 9.8, "largest_move_of_the_host_A": 0.44, "guest_Bader_charge_e": -1.3, "segregation_energy_eV": -1.03}}, {"form": "interstitial, on the plane", "r²SCAN": {"nearest_site_of_the_clean_cell_A": 1.6, "guest_to_neighbours_A": {"W": [2.0, 2.01, 2.18, 2.25, 2.27, 2.38]}, "guest_Voronoi_volume_A3": 10.2, "largest_move_of_the_host_A": 0.42, "guest_Bader_charge_e": -1.19, "segregation_energy_eV": -1.03}}, {"form": "interstitial, 2.1 Å from the plane", "r²SCAN": {"nearest_site_of_the_clean_cell_A": 1.42, "guest_to_neighbours_A": {"W": [1.99, 2.01, 2.18, 2.21, 2.21, 2.21]}, "guest_Voronoi_volume_A3": 9.7, "largest_move_of_the_host_A": 0.59, "guest_Bader_charge_e": -1.3, "segregation_energy_eV": -0.78}}], "lowest_form": {"segregation_energy_eV": {"r²SCAN": -1.66, "PBEsol": -1.58, "RPBE": -1.5}, "agreement": "The methods agree on the sign. In r²SCAN, PBEsol and RPBE the boundary binds the guest. They span 0.16 eV, or 10% of the largest."}, "cohesion": {"method": "The cell is parted at the weakest cut that was found for the clean boundary (others may be as weak) by 13 Å of vacuum, with a dipole correction, and relaxed. The change in the work of separation is the guest's energy on the faces less that in its lowest form at the boundary (Rice and Wang's measure), so a positive one strengthens it and a negative one embrittles it. This is ideal brittle parting, with no plasticity, and it matters only as far as the guest gathers there. r²SCAN relaxed 1 of the potential's forms on the faces.", "lab_check": "This sort passed its lab check, of the sign of a guest's effect on cohesion in metals. Most of those measurements are loose, and the size of the change is unchecked.", "with_the_guest_in_its_lowest_form_on_or_just_under_either_face": {"form": "added, 1.2 Å beyond the outermost plane of a face", "r²SCAN": {"guest_to_neighbours_A": {"W": [2.09, 2.09, 2.45, 2.45]}, "largest_move_of_the_host_A": 0.13, "guest_Bader_charge_e": -0.81, "change_in_work_function_eV": 0.17, "segregation_energy_eV": -2.55}, "change_in_work_of_separation_eV_per_guest": {"r²SCAN": -0.9, "PBEsol": -0.81, "RPBE": -0.77}, "at_this_coverage": {"r²SCAN": {"J_m2": -0.17, "percent_of_the_clean_work": -2.7}}, "agreement": "The methods agree on the sign. In r²SCAN, PBEsol and RPBE it lowers the work of separation of the boundary. They span 0.13 eV, or 14% of the largest."}, "with_the_guest_left_where_that_cut_finds_it": "the same form"}, "structure": {"about": "The lowest form at the boundary, relaxed in r²SCAN, in Å, from the guest outwards. The boundary is normal to z.", "cell": [[7.762, 5.489, 0.0], [-7.762, 5.489, 0.0], [3.881, 0.0, 29.292]], "atoms": "B 0.00 0.00 0.00; W 0.71 -1.47 -1.28; W -0.71 -1.48 1.28; W -0.73 1.45 1.30; W 0.73 1.45 -1.30; W 1.91 0.36 1.12; W -1.91 0.37 -1.12; W -1.94 -2.39 -1.12; W 1.94 -2.39 1.13; W 3.25 -0.53 -1.21; W -3.25 -0.54 1.21; W -0.62 -0.52 -3.43; W 0.62 -0.53 3.43; W 1.92 3.13 1.13; W -1.92 3.13 -1.12; W 1.97 0.39 -3.45; W -1.96 0.38 3.45; W -3.26 2.23 1.20; W 3.26 2.23 -1.20; W -0.64 2.24 -3.43; W 0.64 2.23 3.43; W -0.67 4.10 1.20; W 0.67 4.11 -1.20; W 0.67 -4.19 -1.20; W -0.66 -4.19 1.20; W 1.98 -2.37 -3.46; W -1.97 -2.38 3.46; W -4.52 -0.53 -1.20; W 4.52 -0.54 1.20; W -0.63 -3.27 -3.42; W 0.63 -3.27 3.42; W -3.21 1.30 -3.41; W 3.21 1.30 3.41; W -3.21 -1.43 -3.41; W 3.21 -1.44 3.41; W -1.97 3.15 3.45; W 1.97 3.15 -3.45; W 4.52 2.20 1.20; W -4.52 2.20 -1.20; W -4.55 1.30 3.42; W 4.55 1.31 -3.42; W 0.66 1.31 -5.66; W -0.66 1.31 5.66; W 4.55 -1.44 -3.41; W -4.55 -1.44 3.41; W 0.66 -1.44 -5.66; W -0.66 -1.44 5.67; W -5.83 0.39 1.13; W 5.83 0.39 -1.12; W -1.93 0.39 -5.65; W 1.93 0.39 5.66; W 0.64 4.97 3.42; W -0.64 4.97 -3.42; W -1.92 -2.35 -5.65; W 1.92 -2.36 5.65; W 3.26 -0.53 -5.66; W -3.25 -0.53 5.66; W -1.93 3.14 -5.66; W 1.93 3.13 5.66; W -5.80 0.39 -3.43; W 5.80 0.39 3.43; W 3.25 2.22 -5.66; W -3.25 2.22 5.66; W -0.66 4.05 5.66; W 0.66 4.06 -5.66; W 0.66 -4.18 -5.66; W -0.66 -4.19 5.66; W -4.51 -0.52 -5.66; W 4.51 -0.53 5.66; W -4.51 2.22 -5.66; W 4.51 2.21 5.66; W -0.64 -0.52 -7.89; W 0.64 -0.53 7.90; W 5.84 0.39 -5.65; W -5.84 0.39 5.65; W 1.95 0.39 -7.89; W -1.95 0.39 7.90; W -0.64 2.22 -7.89; W 0.64 2.22 7.90; W 1.95 -2.35 -7.89; W -1.95 -2.36 7.91; W -0.64 -3.27 -7.89; W 0.64 -3.27 7.90; W -3.22 1.30 -7.89; W 3.22 1.30 7.90; W -3.22 -1.44 -7.89; W 3.22 -1.44 7.90; W 1.95 3.14 -7.89; W -1.95 3.13 7.90; W 4.54 1.30 -7.89; W -4.54 1.31 7.90; W 4.54 -1.44 -7.89; W -4.54 -1.44 7.90; W -0.64 4.97 -7.89; W 0.64 4.96 7.90; W -5.81 0.39 -7.89; W 5.81 0.39 7.90; W 0.65 1.31 -10.13; W -0.66 1.30 10.14; W 0.65 -1.44 -10.13; W -0.66 -1.44 10.14; W 1.93 0.39 10.12; W -1.93 0.39 -10.13; W 1.93 -2.36 10.12; W -1.93 -2.35 -10.13; W 3.24 -0.53 -10.13; W -3.24 -0.53 10.14; W 1.93 3.13 10.12; W -1.93 3.13 -10.13; W 3.24 2.22 -10.13; W -3.24 2.22 10.14; W 0.65 4.05 -10.13; W -0.66 4.05 10.14; W -4.52 -0.53 -10.13; W 4.53 -0.53 10.14; W -4.52 2.22 -10.13; W 4.52 2.22 10.14; W -5.83 0.39 10.12; W 5.83 0.39 -10.13; W 0.65 -0.54 12.34; W -0.65 -0.53 -12.36; W -7.11 1.31 -10.13; W 7.11 1.30 10.14; W 1.94 0.39 -12.34; W 0.65 2.21 12.34; W -1.94 0.39 12.41; W -0.65 2.22 -12.36; W 1.94 -2.35 -12.34; W -1.94 -2.35 12.41; W 0.65 -3.28 12.34; W -0.65 -3.27 -12.36; W 3.22 1.32 12.34; W 3.22 -1.43 12.34; W -3.23 1.31 -12.36; W -3.23 -1.44 -12.36; W 3.22 4.06 12.34; W -3.23 4.05 -12.36; W 3.22 -4.17 12.34; W -3.23 -4.18 -12.36; W -5.82 0.39 -12.34; W 5.82 0.39 12.41; W -5.82 -2.35 -12.34; W 5.82 -2.35 12.41; W 0.65 1.32 -14.56; W 0.65 -1.43 -14.56; W -1.94 0.39 -14.64; W 3.22 -0.54 -14.56; W 8.42 -0.54 12.34; W -1.94 -2.35 -14.64; W -8.41 -0.53 -12.36; W -1.94 3.13 -14.64; W -4.54 -0.54 -14.56; W -4.54 2.21 -14.56; W -4.54 -3.28 -14.56; W -1.94 -5.10 -14.64; W -7.11 1.32 -14.56; W -7.11 -1.43 -14.56"}, "run_times": ["relaxations with the learned potential PET-MAD, which propose the guest's sites, 4 runs (128 to 156 atoms): 77 to 245 s each on 16 vCPUs (AMD EPYC, Intel Xeon).", "r²SCAN relaxation, 16 runs (128 to 157 atoms): 105 to 1,019 s each on 8 vCPUs (AMD EPYC, AMD EPYC 9755, Intel Xeon).", "r²SCAN single point, with a search for lower electronic states, in the DFT code, 3 runs (128 to 129 atoms): 31 to 38 s each on one H200.", "PBEsol stresses of the perfect crystal, for its lattice, in the DFT code (1 atoms): 4 s on 16 vCPUs (AMD EPYC).", "PBEsol single point, with a search for lower electronic states, in the DFT code, 2 runs (128 to 129 atoms): 14 to 17 s each on one H200.", "RPBE stresses of the perfect crystal, for its lattice, in the DFT code (1 atoms): 5 s on 16 vCPUs (AMD EPYC).", "RPBE single point, with a search for lower electronic states, in the DFT code, 2 runs (128 to 129 atoms): 12 to 17 s each on one H200.", "r²SCAN single point, with a search for lower electronic states, in the DFT code, 7 runs (156 to 157 atoms): 827 to 3,719 s each on 16 vCPUs (AMD EPYC, Intel Xeon, Intel Xeon Platinum 8488C).", "PBEsol single point, with a search for lower electronic states, in the DFT code, 4 runs (156 to 157 atoms): 25 to 45 s each on one H100.", "RPBE single point, with a search for lower electronic states, in the DFT code, 4 runs (156 to 157 atoms): 23 to 43 s each on one H100.", "r²SCAN single point, with a search for lower electronic states, in the DFT code, 2 runs (156 to 157 atoms): 66 to 69 s each on one H100."]}